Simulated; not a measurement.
{"material": "I23 Bi₁₂GeO₂₀(110) on Ia-3 In₂O₃(110)", "family": "junctions of semiconductors and insulators", "design": {"substrate": "In2O3", "film": "Bi12GeO20", "fit": 1}, "method": "One abrupt interface between two stoichiometric slabs in vacuum, at 0 K, with the film strained to the substrate. Indices are on the axes of each space group's standard setting. Each crystal was relaxed beforehand in r²SCAN+rVV10 in VASP. The learned potential PET-MAD ranked its faces and endings, and with D3 chose the arrangement, and but for magnetic metals and some other magnets set the film's thinning and inner displacements and each slab's far face, which DFT holds as they are. r²SCAN+rVV10 in our DFT code (PAW, 480 eV, dipole correction) relaxed up to 6 Å on each side of the interface, and the same atoms of each slab alone, for up to three pairs of endings. The values are those of the pair with the highest work of separation less the cost of its two cuts, which is the potential's less what the bare slabs gain in DFT. Band edges are those of the unstrained bulk crystals in HSE06, plus any spin–orbit shift, lined up by the atoms' potentials in each slab's middle, and followed to the interface along any field there. The spin–orbit shifts of Bi₁₂GeO₂₀ are HSE06's own, on that build. They're how far the whole zone's edges move, against the mean potential, when the coupling is turned on. The spin–orbit shifts of In₂O₃ are from r²SCAN in VASP.", "check_against_measurements": {"summary": "The valence offsets were compared with published measurements on 103 pairs, whatever face was measured, and the conduction offsets on 40, many of them derived from measured gaps. They were 0.91 and 0.93 eV off (root mean square). Half of the valence offsets were within 0.38 eV, but 19 missed by over 1 eV, and the worst by 3.9 eV. Sorted afterwards, those with a face that is said to be made neutral by a partly filled plane, or with a warning of a field, did no better than predicting no change, and those with a gap of over 6 eV were about 1.2 eV off. The work and the dipole are unchecked. About a fifth of the library was added after this comparison: most of its magnets, ordered alloys and semimetals, every crystal of over 24 atoms, and those with Pr, Nd or a noble gas.", "properties": {"valence offset": {"bar": "missed, with a mean error in a change of 0.92 eV, against a bar of 0.35 and 1.76 for predicting no change", "least_change_taken_as_resolved": "0.95 eV"}, "conduction offset": {"bar": "missed, with a mean error in a change of 0.70 eV, against a bar of 0.35 and 1.42 for predicting no change", "least_change_taken_as_resolved": "0.95 eV"}}}, "warnings": ["Only those faces of In₂O₃ that have small cells were tried, so it may have one of lower energy.", "Only those faces of Bi₁₂GeO₂₀ that have small cells were tried, so it may have one of lower energy.", "Nothing tests how far the two crystals would react in time, or whether this interface could be grown. Other faces, endings or oxygen contents can give very different values."], "caution": "Some of these results are doubtful; see the notes after them.", "substrate": {"formula": "In2O3", "space_group": "Ia-3", "lattice_lengths_A": [10.15, 10.15, 10.15], "face": "(110)", "cells_in_the_ending": 1, "outer_planes_before_relaxing": "InO₃, In₃O₂ at 0.4 Å, O at 0.6 Å, In₃O₃ at 2.0 Å", "on_the_relaxed_bare_face": "each element's outermost atom lies at a depth of 0.0 Å for O and 0.3 Å for In", "hse06_gap_eV": 2.6, "r2scan_rvv10_gap_without_spin_orbit_coupling_eV": 1.61, "spin_orbit_coupling_included": true, "bare_ionisation_energy_eV": 7.15, "bare_electron_affinity_eV": 4.54}, "film": {"formula": "Bi12GeO20", "space_group": "I23", "lattice_lengths_A": [10.113, 10.113, 10.113], "face": "(110)", "cells_in_the_ending": 1, "outer_planes_before_relaxing": "Bi, O₄ at 0.9 Å, Bi₂ at 1.3 Å, O₂ at 1.8 Å (the cut goes through a plane of Bi₂, and leaves it partly filled, with Bi)", "on_the_relaxed_bare_face": "each element's outermost atom lies at a depth of 0.0 Å for Bi, 0.3 Å for O and 3.3 Å for Ge", "note": "The lattice lengths are the unstrained crystal's, and the bare levels the strained film's.", "hse06_gap_eV": 3.22, "r2scan_rvv10_gap_without_spin_orbit_coupling_eV": 2.82, "spin_orbit_coupling_included": true, "bare_ionisation_energy_eV": 6.24, "bare_electron_affinity_eV": 3.02}, "fit": "1 cell of Bi₁₂GeO₂₀(110) on 1 of In₂O₃(110), with [1-1-1] along [1-1-1], in 72.9 Å² and 219 atoms; the film is strained by +0.4% and +0.4% in the plane and +0.0% along its normal", "values": {"valence_offset_eV": 1.0, "conduction_offset_eV": 1.62, "work_of_separation_J_per_m2": 1.32, "shortest_distance_across_A": 2.1, "interface_dipole_eV": 0.09, "alignment": "staggered (type II), with the lower conduction edge in In₂O₃ and the higher valence edge in Bi₁₂GeO₂₀"}, "standard_errors": {}, "definitions": {"valence_offset_eV": "The film's valence edge less the substrate's.", "conduction_offset_eV": "The film's conduction edge less the substrate's.", "work_of_separation_J_per_m2": "The energy to part the interface into two relaxed slabs, with the film still strained.", "shortest_distance_across_A": "The shortest distance between an atom of the substrate and one of the film.", "interface_dipole_eV": "How far joining raises the film's levels against the substrate's, from where a common vacuum level puts them."}, "search": ["the learned potential PET-MAD, with D3's dispersion, relaxed 64 placings of 2 pairs of endings, and has a work of separation of 1.33 J/m² for this one", "In₂O₃ ends, before relaxing and in one cell of its face, in InO₃, In₃O₂ at 0.4 Å, O at 0.6 Å, In₃O₃ at 2.0 Å", "Bi₁₂GeO₂₀ ends, before relaxing and in one cell of its face, in Bi, O₄ at 0.9 Å, Bi₂ at 1.3 Å, O₂ at 1.8 Å (the cut goes through a plane of Bi₂, and leaves it partly filled, with Bi)", "Bi₁₂GeO₂₀ is chiral, and the search may have laid it in either hand"], "other_endings": ["in the same DFT with In₂O₃ ending in In₃O₃, InO₃ at 0.4 Å, InO₃ at 1.8 Å, In₃O₂ at 2.1 Å, which ranks 0.05 J/m² behind: valence offset +0.71 eV, conduction offset +1.32 eV, dipole −0.17 eV and work of separation 1.27 J/m², with a bare ionisation energy of 7.11 eV for In₂O₃ and O–In nearest across (its joined cell's furthest atom, of O, moved 1.40 Å; less sure, for a rearranged joined cell)"], "bonding": "shortest distance across 2.10 Å (O–In, the film's atom first); contacts within 1.17 times their covalent radii and 0.7 Å of both atoms' shortest: O–In 4.1 per nm² at 2.10–2.16 Å, Bi–O 4.1 per nm² at 2.27–2.40 Å", "structure": {"cell_A": [[8.79, 0.0, 0.0], [-2.93, 8.288, 0.0], [0.0, 0.0, 56.0]], "symbols": "In O O O In In O O O In O O In O In In O In O O In O O O In In O O O In O O In O In In O In O O In O O O In In O O O In O O In O In In O In O O In O O O In In O O O In O O In O In In O In O O In O O O In In O O O In O O In O In In O In O O In O O O In In O O O In O O In O In In O In O O Bi O O O O Bi Bi O O O Bi Bi Bi O Ge O O O O O Bi Bi Bi O O O Bi Bi O O O O Bi Bi O O O O Bi Bi O O O Bi Bi Bi O Ge O O O O O Bi Bi Bi O O O Bi Bi O O O O Bi Bi O O O O Bi Bi O O O Bi Bi Bi O Ge O O O O O Bi Bi Bi O O O Bi Bi O O O O Bi", "substrate_atoms": 120, "positions_from_the_learned_potential_A": [[4.8, 3.09, 7.02], [0.32, 7.02, 6.8], [0.9, 1.31, 6.8], [5.42, 1.06, 6.9], [7.55, 1.3, 7.1], [1.69, 5.52, 7.07], [5.0, 7.52, 7.09], [6.85, 3.38, 7.05], [3.66, 4.84, 6.97], [-1.68, 7.5, 7.24], [0.86, 4.15, 8.38], [3.6, 2.32, 8.54], [4.21, 0.16, 8.42], [6.55, 5.87, 8.67], [1.47, 2.08, 8.72], [4.42, 6.23, 8.66], [2.29, 6.6, 8.82], [-1.25, 4.02, 8.97], [-0.66, 1.9, 9.1], [2.13, 0.01, 9.07], [1.68, 5.04, 10.31], [5.02, 7.53, 10.36], [5.0, 0.76, 10.36], [3.89, 4.95, 10.38], [4.2, 2.84, 10.57], [-1.66, 6.98, 10.53], [6.28, 3.26, 10.63], [1.97, 2.92, 10.7], [-0.42, 5.16, 10.68], [7.11, 1.17, 10.79], [-0.69, 8.17, 11.99], [1.97, 6.18, 12.06], [4.2, 6.35, 12.08], [-0.43, 2.22, 12.25], [-1.47, 4.14, 12.32], [4.4, 0.0, 12.32], [6.29, 6.06, 12.38], [1.66, 1.93, 12.56], [3.89, 2.11, 12.58], [6.55, 0.11, 12.64], [-1.27, 7.11, 13.87], [6.29, 3.13, 13.95], [3.89, 5.39, 13.95], [-0.43, 5.05, 14.01], [1.66, 5.46, 14.11], [7.52, 1.31, 14.11], [1.97, 3.35, 14.21], [0.85, 7.53, 14.27], [0.85, 0.76, 14.28], [4.2, 3.25, 14.35], [3.78, 8.29, 15.58], [-2.24, 6.44, 15.65], [7.13, 4.28, 15.67], [3.62, 1.74, 15.84], [4.4, 6.22, 15.91], [1.47, 2.07, 15.91], [-0.69, 2.41, 15.97], [1.66, 8.15, 16.15], [2.24, 5.99, 16.17], [5.01, 4.15, 16.23], [7.52, 0.9, 17.46], [2.08, 3.39, 17.54], [-0.85, 4.9, 17.54], [0.96, 0.79, 17.6], [-1.66, 6.97, 17.7], [4.2, 2.83, 17.7], [0.43, 7.38, 17.8], [4.9, 7.04, 17.86], [5.43, 1.02, 17.86], [1.27, 5.32, 17.94], [5.17, 4.03, 19.17], [7.83, 2.04, 19.24], [1.27, 2.21, 19.25], [2.5, 6.37, 19.43], [4.4, 0.0, 19.5], [-1.47, 4.14, 19.5], [3.36, 1.92, 19.56], [4.59, 6.08, 19.74], [-1.97, 6.25, 19.75], [0.69, 4.26, 19.82], [4.59, 2.97, 21.05], [0.43, 7.27, 21.13], [0.96, 1.24, 21.13], [5.43, 0.9, 21.19], [7.52, 1.31, 21.29], [1.66, 5.46, 21.29], [4.9, 7.49, 21.39], [6.71, 3.39, 21.45], [3.78, 4.9, 21.45], [-1.66, 7.39, 21.53], [0.84, 4.15, 22.77], [3.6, 2.31, 22.8], [4.18, 0.15, 22.77], [6.53, 5.91, 23.07], [1.46, 2.07, 23.06], [4.4, 6.22, 23.1], [2.26, 6.57, 23.13], [-1.26, 4.02, 23.28], [8.11, 1.82, 23.33], [2.07, 0.0, 23.46], [1.74, 5.06, 24.62], [5.01, 7.49, 24.94], [5.06, 0.79, 24.56], [3.93, 4.96, 24.8], [4.23, 2.86, 24.82], [-1.7, 6.98, 24.95], [6.35, 3.24, 24.96], [2.0, 2.93, 25.0], [-0.37, 5.28, 24.98], [7.14, 1.16, 25.12], [-0.78, 8.09, 26.49], [2.03, 6.19, 26.39], [4.12, 6.42, 26.63], [-0.36, 2.16, 26.48], [-1.14, 4.11, 26.5], [1.33, 8.14, 26.28], [6.18, 5.63, 26.91], [1.67, 1.86, 26.78], [3.85, 1.97, 26.8], [6.19, 0.33, 27.04], [7.78, 1.53, 49.2], [-0.43, 3.73, 48.9], [6.0, 2.37, 48.59], [2.77, 1.46, 48.53], [5.9, 5.66, 48.37], [1.62, 3.32, 48.08], [3.82, 6.12, 48.03], [4.36, 8.12, 47.86], [0.26, 1.78, 47.43], [1.58, 6.78, 47.26], [6.75, 4.1, 47.38], [4.39, 1.16, 47.28], [-1.84, 8.0, 46.92], [4.28, 3.31, 46.74], [0.9, 5.95, 45.9], [-0.87, 5.97, 45.88], [1.38, 4.21, 45.99], [4.22, 5.93, 45.92], [2.63, 0.82, 45.83], [-2.84, 8.28, 45.06], [3.87, 3.95, 44.82], [3.83, 7.77, 44.76], [-0.1, 2.56, 44.52], [1.47, 6.64, 44.39], [5.96, 3.96, 44.23], [4.52, 1.68, 44.0], [2.84, 0.46, 43.71], [-1.95, 5.7, 43.49], [1.62, 2.28, 43.36], [4.36, 6.49, 43.17], [7.47, 1.37, 43.14], [-0.3, 4.27, 43.09], [1.59, 5.19, 42.36], [5.79, 2.22, 42.26], [5.55, 0.13, 41.53], [0.23, 6.49, 41.49], [6.09, 5.27, 41.45], [3.04, 1.27, 41.26], [4.52, 7.34, 41.13], [0.91, 1.82, 40.91], [1.46, 3.81, 40.6], [3.17, 5.92, 40.42], [7.3, 2.58, 40.19], [0.97, 8.06, 40.09], [-1.34, 5.2, 39.87], [3.88, 3.93, 39.78], [-1.48, 7.39, 39.58], [6.71, 1.76, 38.74], [4.94, 1.72, 38.74], [7.26, 0.08, 38.73], [1.35, 1.75, 38.74], [5.56, 4.99, 38.73], [3.03, 4.2, 37.89], [-2.02, 8.11, 37.7], [0.92, 3.6, 37.6], [2.85, 6.74, 37.38], [7.29, 2.59, 37.29], [0.09, 8.1, 37.05], [-1.33, 5.78, 36.88], [5.77, 4.6, 36.56], [3.91, 1.56, 36.34], [4.55, 6.42, 36.21], [1.43, 2.35, 36.02], [1.61, 5.51, 35.99], [5.56, 0.13, 35.94], [7.45, 1.04, 35.21], [-0.07, 6.37, 35.11], [-0.31, 4.28, 34.38], [6.09, 2.35, 34.34], [3.16, 1.13, 34.3], [5.97, 5.42, 34.11], [1.59, 3.2, 33.98], [3.84, 5.96, 33.76], [4.41, 7.96, 33.46], [0.21, 1.8, 33.25], [1.46, 6.77, 33.18], [6.86, 3.96, 32.9], [4.58, 1.1, 32.76], [-2.01, 8.07, 32.68], [4.36, 3.24, 32.41], [0.87, 5.98, 31.72], [-0.89, 5.89, 31.74], [1.54, 4.35, 31.69], [4.24, 5.88, 31.61], [2.62, 0.86, 31.63], [-2.75, 8.08, 30.75], [3.75, 4.07, 30.57], [3.9, 7.8, 30.36], [0.03, 2.9, 29.95], [1.38, 6.93, 30.34], [5.85, 4.11, 29.88], [4.6, 1.48, 29.7], [2.89, 0.26, 29.63], [6.62, 5.9, 29.09], [1.68, 2.16, 28.87], [4.42, 6.44, 28.79], [7.41, 1.45, 29.32], [-0.53, 4.37, 28.48], [5.8, 2.23, 28.15]], "relaxed_positions_A": [[4.8, 3.09, 7.02], [0.32, 7.02, 6.8], [0.9, 1.31, 6.8], [5.42, 1.06, 6.9], [7.55, 1.3, 7.1], [1.69, 5.52, 7.07], [5.0, 7.52, 7.09], [6.85, 3.38, 7.05], [3.66, 4.84, 6.97], [-1.68, 7.5, 7.24], [0.86, 4.15, 8.38], [3.6, 2.32, 8.54], [4.21, 0.16, 8.42], [6.55, 5.87, 8.67], [1.47, 2.08, 8.72], [4.42, 6.23, 8.66], [2.29, 6.6, 8.82], [-1.25, 4.02, 8.97], [-0.66, 1.9, 9.1], [2.13, 0.01, 9.07], [1.68, 5.04, 10.31], [5.02, 7.53, 10.36], [5.0, 0.76, 10.36], [3.89, 4.95, 10.38], [4.2, 2.84, 10.57], [-1.66, 6.98, 10.53], [6.28, 3.26, 10.63], [1.97, 2.92, 10.7], [-0.42, 5.16, 10.68], [7.11, 1.17, 10.79], [-0.69, 8.17, 11.99], [1.97, 6.18, 12.06], [4.2, 6.35, 12.08], [-0.43, 2.22, 12.25], [-1.47, 4.14, 12.32], [4.4, 0.0, 12.32], [6.29, 6.06, 12.38], [1.66, 1.93, 12.56], [3.89, 2.11, 12.58], [6.55, 0.11, 12.64], [-1.27, 7.11, 13.87], [6.29, 3.13, 13.95], [3.89, 5.39, 13.95], [-0.43, 5.05, 14.01], [1.66, 5.46, 14.11], [7.52, 1.31, 14.11], [1.97, 3.35, 14.21], [0.85, 7.53, 14.27], [0.85, 0.76, 14.28], [4.2, 3.25, 14.35], [3.78, 8.29, 15.58], [-2.24, 6.44, 15.65], [7.13, 4.28, 15.67], [3.62, 1.74, 15.84], [4.4, 6.22, 15.91], [1.47, 2.07, 15.91], [-0.69, 2.41, 15.97], [1.66, 8.15, 16.15], [2.24, 5.99, 16.17], [5.01, 4.15, 16.23], [7.52, 0.9, 17.46], [2.08, 3.39, 17.54], [-0.85, 4.9, 17.54], [0.96, 0.79, 17.6], [-1.66, 6.97, 17.7], [4.2, 2.83, 17.7], [0.43, 7.38, 17.8], [4.9, 7.04, 17.86], [5.43, 1.02, 17.86], [1.27, 5.32, 17.94], [5.17, 4.03, 19.17], [7.83, 2.04, 19.24], [1.27, 2.21, 19.25], [2.5, 6.37, 19.43], [4.4, 0.0, 19.5], [-1.47, 4.14, 19.5], [3.36, 1.92, 19.56], [4.59, 6.08, 19.74], [-1.97, 6.25, 19.75], [0.69, 4.26, 19.82], [4.59, 2.97, 21.05], [0.43, 7.27, 21.13], [0.96, 1.24, 21.13], [5.43, 0.9, 21.19], [7.52, 1.31, 21.29], [1.66, 5.46, 21.29], [4.9, 7.49, 21.39], [6.71, 3.39, 21.45], [3.78, 4.9, 21.45], [-1.66, 7.39, 21.53], [0.85, 4.15, 22.75], [3.59, 2.3, 22.79], [4.17, 0.14, 22.78], [6.54, 5.9, 23.06], [1.45, 2.07, 23.08], [4.4, 6.22, 23.12], [2.26, 6.57, 23.12], [-1.26, 4.02, 23.29], [8.1, 1.82, 23.32], [2.06, -0.01, 23.45], [1.75, 5.06, 24.62], [5.0, 7.49, 24.92], [5.05, 0.79, 24.56], [3.93, 4.95, 24.79], [4.23, 2.86, 24.83], [-1.71, 6.97, 24.96], [6.35, 3.24, 24.95], [2.0, 2.94, 24.99], [-0.36, 5.27, 24.97], [7.14, 1.16, 25.12], [-0.77, 8.1, 26.46], [2.05, 6.2, 26.37], [4.14, 6.44, 26.65], [-0.35, 2.17, 26.45], [-1.14, 4.11, 26.5], [1.33, 8.15, 26.3], [6.2, 5.67, 26.88], [1.68, 1.88, 26.79], [3.85, 1.99, 26.8], [6.2, 0.33, 27.02], [7.77, 1.53, 49.19], [-0.43, 3.73, 48.88], [5.99, 2.37, 48.58], [2.76, 1.46, 48.51], [5.89, 5.66, 48.36], [1.62, 3.32, 48.06], [3.81, 6.12, 48.01], [4.35, 8.12, 47.85], [0.25, 1.78, 47.42], [1.57, 6.79, 47.25], [6.74, 4.1, 47.37], [4.39, 1.16, 47.27], [-1.85, 8.01, 46.91], [4.27, 3.31, 46.73], [0.89, 5.95, 45.89], [-0.87, 5.98, 45.86], [1.38, 4.21, 45.98], [4.21, 5.93, 45.91], [2.62, 0.82, 45.82], [-2.84, 8.29, 45.04], [3.86, 3.96, 44.8], [3.83, 7.77, 44.74], [-0.11, 2.56, 44.51], [1.47, 6.65, 44.37], [5.95, 3.96, 44.21], [4.51, 1.69, 43.98], [2.83, 0.46, 43.7], [-1.95, 5.7, 43.48], [1.61, 2.28, 43.34], [4.36, 6.5, 43.16], [7.46, 1.37, 43.12], [-0.31, 4.27, 43.07], [1.59, 5.19, 42.34], [5.78, 2.23, 42.25], [5.55, 0.14, 41.52], [0.22, 6.49, 41.47], [6.08, 5.27, 41.44], [3.03, 1.28, 41.24], [4.51, 7.34, 41.11], [0.91, 1.82, 40.9], [1.45, 3.82, 40.58], [3.16, 5.92, 40.41], [7.3, 2.58, 40.17], [0.96, 8.07, 40.07], [-1.35, 5.2, 39.86], [3.87, 3.94, 39.76], [-1.49, 7.4, 39.57], [6.7, 1.76, 38.72], [4.93, 1.72, 38.72], [7.25, 0.08, 38.72], [1.34, 1.76, 38.72], [5.55, 4.99, 38.72], [3.02, 4.2, 37.87], [-2.03, 8.11, 37.68], [0.91, 3.61, 37.58], [2.84, 6.74, 37.37], [7.28, 2.6, 37.27], [0.08, 8.1, 37.04], [-1.33, 5.79, 36.86], [5.76, 4.61, 36.54], [3.91, 1.56, 36.32], [4.54, 6.42, 36.19], [1.43, 2.35, 36.01], [1.6, 5.52, 35.97], [5.55, 0.13, 35.92], [7.45, 1.05, 35.19], [-0.08, 6.37, 35.1], [-0.31, 4.28, 34.37], [6.08, 2.35, 34.32], [3.15, 1.13, 34.29], [5.96, 5.42, 34.09], [1.58, 3.2, 33.96], [3.84, 5.97, 33.75], [4.41, 7.95, 33.43], [0.2, 1.81, 33.22], [1.44, 6.78, 33.15], [6.84, 3.95, 32.9], [4.57, 1.1, 32.76], [-2.02, 8.08, 32.67], [4.36, 3.25, 32.39], [0.86, 5.98, 31.68], [-0.9, 5.89, 31.66], [1.55, 4.37, 31.65], [4.25, 5.88, 31.58], [2.62, 0.88, 31.61], [-2.74, 8.12, 30.74], [3.73, 4.07, 30.56], [3.91, 7.8, 30.36], [0.03, 2.89, 29.97], [1.39, 6.95, 30.31], [5.85, 4.09, 29.86], [4.6, 1.49, 29.69], [2.88, 0.28, 29.63], [6.63, 5.89, 29.12], [1.67, 2.19, 28.87], [4.43, 6.44, 28.79], [7.42, 1.45, 29.28], [-0.53, 4.35, 28.49], [5.81, 2.25, 28.16]], "largest_force_eV_per_A": 0.022}, "notes_on_the_results": {"warnings": ["Bi₁₂GeO₂₀'s bare levels, and so the dipole, are those of its partly filled plane, and may be far from a real surface's. So may the line-up, where the crystals hardly bond.", "The comparison with measurements had no search of the whole zone, and took every spin–orbit shift from r²SCAN, so it doesn't test how the edges of Bi₁₂GeO₂₀ are found here."]}, "run_times": ["structure search with the learned potential PET-MAD and D3 (219 atoms): 1,193 s on 16 vCPUs (AMD EPYC).", "r²SCAN+rVV10 potentials and edges of a bulk crystal in our DFT code, 2 runs (33 to 40 atoms): 10 to 42 s each on 16 vCPUs (AMD EPYC, Intel Xeon).", "HSE06 band edges of a bulk crystal in our DFT code, 2 runs (33 to 40 atoms): 15 to 19 s each on 60 vCPUs (AMD EPYC).", "r²SCAN+rVV10 relaxation of a slab in our DFT code, 5 runs (99 to 219 atoms): 61 to 1,158 s each on 16 vCPUs (AMD EPYC, Intel Xeon).", "r²SCAN+rVV10 single point of a slab in our DFT code, 2 runs (219 atoms): 637 to 893 s each on 60 vCPUs (Intel Xeon).", "r²SCAN+rVV10 single point of a slab in our DFT code, 3 runs (99 to 120 atoms): 111 to 139 s each on 16 vCPUs (AMD EPYC, Intel Xeon).", "HSE06 band edges of In₂O₃, at listed points and over the zone, in our DFT code (40 atoms): 23 s on 16 vCPUs (Intel Xeon).", "HSE06 band edges of Bi₁₂GeO₂₀, at listed points and over the zone, in our DFT code (33 atoms): 41 s on 16 vCPUs (AMD EPYC).", "HSE06 band edges of Bi₁₂GeO₂₀ over the zone, without and with spin–orbit coupling, each started from r²SCAN, in our DFT code (33 atoms): 782 s on 16 vCPUs (Intel Xeon)."]}